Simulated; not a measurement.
{"material": "Pt2Al3", "structure_type": "space group P-3m1", "space_group": "P-3m1 (164)", "method": "Plane-wave PAW DFT, on a perfect, fully ordered crystal. r²SCAN, PBEsol and RPBE each relaxed it at 0 K within its space group, and searched its primitive cell for a lower electronic or magnetic state. Each keeps its own lattice. The main method is r²SCAN, whose lattice and moments any further method takes, with no such search. Spin–orbit coupling is left out unless it's named. The values are thermal means at 295 K over the interpolated bands' Fermi surface, of both spins. ρλ is the resistivity times the mean free path if every state has the same path, and at equal specularity and reflection a lower one usually means that walls and grain boundaries cost less. Its mean is that of the mean conductivity. The ballistic conductance is per area of the named plane. Sheets are counted in the double-zone scheme where the space group sticks bands together. A separate HSE06 run did search for a lower state, and the doubts give its result. These values have no lab check of their own.", "conventional_cell_by_method": {"r²SCAN": {"a_A": 4.2112, "c_A": 5.1934}, "PBEsol": {"a_A": 4.2044, "c_A": 5.1843}, "RPBE": {"a_A": 4.2645, "c_A": 5.2654}}, "primitive_cell_in_r²SCAN": {"vectors_A": [[4.2112, 0.0, 0.0], [-2.1056, 3.647, 0.0], [0.0, 0.0, 5.1934]], "fractional_sites": [["Al", 0.0, 0.0, 0.0], ["Al", 0.3333, 0.6667, 0.6471], ["Al", 0.6667, 0.3333, 0.3529], ["Pt", 0.3333, 0.6667, 0.1663], ["Pt", 0.6667, 0.3333, 0.8337]]}, "by_method": {"r²SCAN": {"rho_lambda_1e-16_ohm_m2": {"along a": 14.4, "along c": 28.5, "mean": 17.2}, "ballistic_conductance_1e15_S_m2": {"(0001)": 0.321, "(10-10)": 0.483, "(11-20)": 0.486, "(10-11)": 0.44, "mean over all planes": 0.436}, "area_of_both_spins_per_A2": 17.8, "mean_speed_1e5_m_s": 10.8, "states_per_eV_and_atom": 0.166}, "PBEsol": {"rho_lambda_1e-16_ohm_m2": {"along a": 14.3, "along c": 27.5, "mean": 17.0}, "ballistic_conductance_1e15_S_m2": {"(0001)": 0.33, "(10-10)": 0.486, "(11-20)": 0.488, "(10-11)": 0.445, "mean over all planes": 0.44}, "area_of_both_spins_per_A2": 17.9, "mean_speed_1e5_m_s": 10.3, "states_per_eV_and_atom": 0.175}, "RPBE": {"rho_lambda_1e-16_ohm_m2": {"along a": 14.7, "along c": 27.9, "mean": 17.5}, "ballistic_conductance_1e15_S_m2": {"(0001)": 0.323, "(10-10)": 0.474, "(11-20)": 0.474, "(10-11)": 0.434, "mean over all planes": 0.429}, "area_of_both_spins_per_A2": 17.5, "mean_speed_1e5_m_s": 10.2, "states_per_eV_and_atom": 0.181}, "r²SCAN with spin–orbit coupling": {"rho_lambda_1e-16_ohm_m2": {"along a": 14.6, "along c": 31.4, "mean": 17.8}, "ballistic_conductance_1e15_S_m2": {"(0001)": 0.298, "(10-10)": 0.471, "(11-20)": 0.477, "(10-11)": 0.422, "mean over all planes": 0.422}, "area_of_both_spins_per_A2": 17.2, "mean_speed_1e5_m_s": 10.2, "states_per_eV_and_atom": 0.169}, "LAK": {"rho_lambda_1e-16_ohm_m2": {"along a": 14.4, "along c": 29.2, "mean": 17.3}, "ballistic_conductance_1e15_S_m2": {"(0001)": 0.315, "(10-10)": 0.482, "(11-20)": 0.485, "(10-11)": 0.437, "mean over all planes": 0.434}, "area_of_both_spins_per_A2": 17.7, "mean_speed_1e5_m_s": 10.9, "states_per_eV_and_atom": 0.164}, "TASK": {"rho_lambda_1e-16_ohm_m2": {"along a": 14.4, "along c": 29.8, "mean": 17.4}, "ballistic_conductance_1e15_S_m2": {"(0001)": 0.31, "(10-10)": 0.479, "(11-20)": 0.483, "(10-11)": 0.433, "mean over all planes": 0.431}, "area_of_both_spins_per_A2": 17.6, "mean_speed_1e5_m_s": 11.5, "states_per_eV_and_atom": 0.155}, "HSE06": {"rho_lambda_1e-16_ohm_m2": {"along a": 14.3, "along c": 28.3, "mean": 17.1}, "ballistic_conductance_1e15_S_m2": {"(0001)": 0.323, "(10-10)": 0.485, "(11-20)": 0.487, "(10-11)": 0.443, "mean over all planes": 0.438}, "area_of_both_spins_per_A2": 17.9, "mean_speed_1e5_m_s": 12.0, "states_per_eV_and_atom": 0.151}}, "mean_rho_lambda": {"range_across_methods_as_percent_of_their_mean": 4.3, "over_copper's_in_the_same_functional": {"r²SCAN": 2.62, "PBEsol": 2.61, "RPBE": 2.52, "r²SCAN with spin–orbit coupling": 2.7, "LAK": 2.62, "TASK": 2.65, "HSE06": 2.6}}, "sheets_in_r²SCAN_at_0_K_with_at_least_1_percent_of_the_area": [{"copies": 1, "form": "open", "percent_of_the_area": 48.0, "mean_speed_1e5_m_s": 9.22}, {"copies": 1, "form": "open", "percent_of_the_area": 35.0, "mean_speed_1e5_m_s": 11.2}, {"copies": 1, "form": "closed, around holes", "percent_of_the_area": 17.0, "mean_speed_1e5_m_s": 14.3}], "percent_of_the_projected_states_within_0.1_eV_of_the_Fermi_level_in_r²SCAN": {"Al s": 8, "Al p": 55, "Al d": 1, "Pt s": 4, "Pt p": 9, "Pt d": 24}, "notes_on_the_results": {"doubts": ["In HSE06 the program warned of a possible lower state, with a gap or unpaired spins, though true metals can get that warning too. A search of the primitive cell found none."]}, "run_times": ["r²SCAN relaxation of the crystal, with a search for lower electronic states, in the DFT code (5 atoms): 82 s on 16 vCPUs (AMD EPYC).", "PBEsol relaxation of the crystal, with a search for lower electronic states, in the DFT code (5 atoms): 45 s on 32 vCPUs (AMD EPYC).", "RPBE relaxation of the crystal, with a search for lower electronic states, in the DFT code (5 atoms): 47 s on 32 vCPUs (AMD EPYC).", "r²SCAN Fermi surface, in the DFT code (5 atoms): 19 s on 16 vCPUs (AMD EPYC).", "PBEsol Fermi surface, in the DFT code (5 atoms): 20 s on 16 vCPUs (Intel Xeon).", "RPBE Fermi surface, in the DFT code (5 atoms): 11 s on 16 vCPUs (AMD EPYC).", "r²SCAN with spin–orbit coupling Fermi surface, in the DFT code (5 atoms): 45 s on 16 vCPUs (AMD EPYC).", "LAK Fermi surface, in the DFT code (5 atoms): 20 s on 16 vCPUs (AMD EPYC).", "TASK Fermi surface, in the DFT code (5 atoms): 13 s on 16 vCPUs (AMD EPYC).", "HSE06 Fermi surface, in the DFT code (5 atoms): 28 s on 16 vCPUs (AMD EPYC).", "HSE06 Fermi surface after a search for lower electronic states, in the DFT code (5 atoms): 61 s on 16 vCPUs (AMD EPYC)."]}